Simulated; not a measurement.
{"material": "amorphous Si₆₄Al₃₁Sc₅ oxide", "family": "silicate, aluminate and oxynitride glasses", "design": {"Al": 31, "Mg": 0, "Sr": 0, "La": 0, "Y": 0, "Sc": 5, "Ta": 0, "Ti": 0, "nitrogen": 0}, "nominal_atomic_percent": {"Si": 22.7, "Al": 10.99, "Sc": 1.77, "O": 64.54}, "method": "One small cell of this glass, which a learned potential quenched from the melt. r²SCAN in the DFT code relaxed the atoms without spin, in a cell whose volume the potential had set, and HSE06 was run on the result. A gap lies between a cell's highest filled and lowest empty levels at Γ, so tail and defect states count. The formation energy is from the elements' crystals and O₂ and N₂ molecules, with no correction. The quench is many orders of magnitude faster than any real melt's, and the glass has no hydrogen or pores, so a deposited film may be denser or lighter. This composition may crystallise or unmix when it is really melted.", "check_against_measurements": "None of these values has been checked against measurements.", "atoms_in_the_cell": {"Al": 8, "O": 51, "Sc": 2, "Si": 18}, "shows_crystalline_order": false, "formation_energy_ev_per_atom": -2.997, "r2scan_gap_ev": 4.293, "hse06_gap_ev": 5.711, "relaxation": {"converged": true, "steps": 8, "energy_change_ev": -0.09, "largest_force_left_ev_per_angstrom": 0.023}, "structure_from_the_learned_potential": {"cubic_cell_side_angstrom": 10.371, "positions_angstrom": {"Al": [[6.35, 8.26, 5.667], [6.212, 0.482, 6.007], [1.195, 2.053, 1.517], [8.612, 7.324, 3.552], [2.392, 7.359, 4.441], [8.057, 5.618, 5.483], [9.748, 2.464, 9.218], [2.472, 9.712, 10.133]], "O": [[9.264, 8.813, 4.122], [5.52, 3.335, 6.99], [4.258, 3.474, 4.504], [7.285, 7.12, 4.784], [6.905, 3.207, 0.853], [6.328, 1.846, 4.991], [3.25, 8.705, 3.78], [8.505, 5.712, 7.135], [5.345, 9.63, 4.999], [0.432, 3.282, 0.394], [5.056, 2.595, 9.539], [6.409, 8.247, 0.306], [7.938, 6.298, 9.695], [4.159, 9.633, 0.05], [5.495, 0.821, 7.529], [8.553, 3.716, 8.909], [2.677, 7.447, 6.173], [3.146, 6.742, 0.974], [1.384, 1.029, 6.649], [9.382, 5.852, 4.269], [4.958, 5.019, 0.152], [7.556, 9.643, 6.044], [1.744, 9.51, 8.543], [2.214, 2.891, 2.722], [4.61, 2.964, 1.83], [2.425, 5.476, 4.276], [6.856, 4.469, 5.007], [2.458, 4.731, 9.83], [10.06, 0.689, 8.71], [0.733, 3.06, 8.202], [10.121, 9.441, 6.588], [1.957, 3.476, 5.849], [3.732, 6.687, 8.68], [5.305, 7.502, 6.768], [0.032, 0.948, 2.304], [3.92, 5.252, 6.459], [1.368, 8.577, 0.715], [8.822, 1.528, 0.17], [7.893, 1.544, 2.636], [3.905, 0.975, 3.548], [1.719, 0.806, 0.409], [9.267, 0.941, 4.805], [5.355, 9.423, 2.411], [6.433, 0.555, 0.643], [8.208, 7.065, 1.911], [1.249, 7.214, 3.056], [10.357, 5.528, 9.121], [8.961, 8.703, 0.006], [3.278, 2.337, 7.768], [9.912, 3.205, 3.419], [0.784, 5.728, 1.206]], "Sc": [[0.496, 4.922, 3.315], [10.085, 10.196, 0.336]], "Si": [[4.402, 9.778, 3.638], [7.489, 1.702, 1.068], [8.765, 5.303, 8.678], [9.355, 1.687, 3.35], [5.891, 3.305, 5.422], [1.804, 2.501, 7.176], [7.895, 7.546, 0.39], [0.675, 10.3, 7.631], [5.368, 3.481, 0.467], [5.572, 9.547, 0.792], [3.747, 2.511, 3.087], [1.643, 7.178, 1.481], [3.885, 6.808, 7.048], [3.099, 4.472, 5.342], [9.11, 9.791, 5.37], [4.855, 2.219, 7.999], [0.893, 4.763, 10.192], [3.637, 5.84, 10.058]]}}, "structure_relaxed_by_dft": {"cubic_cell_side_angstrom": 10.371, "positions_angstrom": {"Al": [[6.355, 8.278, 5.703], [6.214, 0.508, 6.001], [1.215, 2.035, 1.481], [8.553, 7.344, 3.547], [2.396, 7.369, 4.446], [8.028, 5.638, 5.504], [9.719, 2.441, 9.192], [2.483, 9.721, 10.124]], "O": [[9.227, 8.837, 4.088], [5.502, 3.333, 7.001], [4.252, 3.478, 4.501], [7.261, 7.136, 4.801], [6.942, 3.206, 0.831], [6.313, 1.871, 4.98], [3.272, 8.691, 3.759], [8.492, 5.732, 7.149], [5.344, 9.633, 5.014], [0.421, 3.291, 0.404], [5.063, 2.579, 9.558], [6.39, 8.231, 0.293], [7.919, 6.265, 9.712], [4.168, 9.656, 0.061], [5.504, 0.818, 7.534], [8.529, 3.697, 8.864], [2.698, 7.466, 6.171], [3.152, 6.754, 0.964], [1.379, 1.009, 6.646], [9.361, 5.889, 4.283], [4.971, 5.017, 0.145], [7.565, 9.672, 6.038], [1.687, 9.491, 8.561], [2.249, 2.86, 2.68], [4.664, 2.963, 1.845], [2.37, 5.469, 4.299], [6.84, 4.478, 5.014], [2.453, 4.729, 9.856], [10.011, 0.675, 8.649], [0.713, 3.042, 8.195], [10.146, 9.418, 6.537], [1.974, 3.463, 5.89], [3.726, 6.661, 8.676], [5.319, 7.508, 6.803], [0.059, 0.968, 2.309], [3.946, 5.273, 6.416], [1.376, 8.589, 0.723], [8.855, 1.512, 0.174], [7.934, 1.573, 2.634], [3.927, 0.961, 3.529], [1.711, 0.816, 0.351], [9.286, 0.97, 4.81], [5.396, 9.403, 2.417], [6.468, 0.546, 0.654], [8.159, 7.055, 1.915], [1.257, 7.23, 3.062], [10.338, 5.516, 9.148], [8.946, 8.677, 0.032], [3.263, 2.285, 7.824], [9.936, 3.236, 3.457], [0.783, 5.745, 1.228]], "Sc": [[0.45, 4.964, 3.319], [10.09, 10.16, 0.259]], "Si": [[4.426, 9.767, 3.636], [7.523, 1.703, 1.068], [8.753, 5.286, 8.684], [9.394, 1.708, 3.348], [5.875, 3.322, 5.436], [1.797, 2.472, 7.196], [7.872, 7.524, 0.387], [0.66, 10.283, 7.61], [5.398, 3.482, 0.472], [5.588, 9.545, 0.794], [3.767, 2.499, 3.077], [1.653, 7.196, 1.483], [3.894, 6.813, 7.05], [3.086, 4.467, 5.347], [9.12, 9.81, 5.344], [4.851, 2.211, 8.011], [0.882, 4.762, 10.22], [3.635, 5.829, 10.066]]}}, "run_times": ["a learned potential's quench at 7 K/ps in LAMMPS, 4 melts to a run, 4 runs (398 to 403 atoms): 2,822 to 2,978 s each on 4 vCPUs (AMD EPYC).", "a learned potential's quench of 6 small cells in LAMMPS (79 atoms): 328 s on 4 vCPUs (AMD EPYC).", "r²SCAN relaxation, 6 runs (79 atoms): 25 to 68 s each on 16 vCPUs (Intel Xeon).", "r²SCAN single point, 6 runs (79 atoms): 7 to 12 s each on 16 vCPUs (Intel Xeon).", "HSE06 single point, 6 runs (79 atoms): 14 to 28 s each on 16 vCPUs (Intel Xeon)."]}